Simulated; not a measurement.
{"material": "Pnma Sr₂Si(001) on Pnma LaAsTe(100)", "family": "junctions of semiconductors and insulators", "design": {"substrate": "LaAsTe", "film": "Sr2Si", "fit": 1}, "method": "One abrupt interface between two stoichiometric slabs in vacuum, at 0 K, with the film strained to the substrate. Indices are on the axes of each space group's standard setting. Each crystal was relaxed beforehand in r²SCAN+rVV10 in VASP. The learned potential PET-MAD ranked its faces and endings, and with D3 chose the arrangement, and but for magnetic metals and some other magnets set the film's thinning and inner displacements and each slab's far face, which DFT holds as they are. r²SCAN+rVV10 in our DFT code (PAW, 480 eV, dipole correction) relaxed up to 6 Å on each side of the interface, and the same atoms of each slab alone, for up to three pairs of endings. The values are those of the pair with the highest work of separation less the cost of its two cuts, which is the potential's less what the bare slabs gain in DFT. Band edges are those of the unstrained bulk crystals in HSE06, plus any spin–orbit shift, lined up by the atoms' potentials in each slab's middle, and followed to the interface along any field there. The spin–orbit shifts of LaAsTe are HSE06's own, on that build. They're how far the whole zone's edges move, against the mean potential, when the coupling is turned on. The spin–orbit shifts of Sr₂Si are from r²SCAN in VASP.", "check_against_measurements": {"summary": "The valence offsets were compared with published measurements on 103 pairs, whatever face was measured, and the conduction offsets on 40, many of them derived from measured gaps. They were 0.91 and 0.93 eV off (root mean square). Half of the valence offsets were within 0.38 eV, but 19 missed by over 1 eV, and the worst by 3.9 eV. Sorted afterwards, those with a face that is said to be made neutral by a partly filled plane, or with a warning of a field, did no better than predicting no change, and those with a gap of over 6 eV were about 1.2 eV off. The work and the dipole are unchecked. About a fifth of the library was added after this comparison: most of its magnets, ordered alloys and semimetals, every crystal of over 24 atoms, and those with Pr, Nd or a noble gas.", "properties": {"valence offset": {"bar": "missed, with a mean error in a change of 0.92 eV, against a bar of 0.35 and 1.76 for predicting no change", "least_change_taken_as_resolved": "0.95 eV"}, "conduction offset": {"bar": "missed, with a mean error in a change of 0.70 eV, against a bar of 0.35 and 1.42 for predicting no change", "least_change_taken_as_resolved": "0.95 eV"}}}, "warnings": ["Nothing tests how far the two crystals would react in time, or whether this interface could be grown. Other faces, endings or oxygen contents can give very different values."], "caution": "Some of these results are doubtful; see the notes after them.", "substrate": {"formula": "LaAsTe", "space_group": "Pnma", "lattice_lengths_A": [7.898, 4.183, 10.36], "face": "(100)", "cells_in_the_ending": 1, "outer_planes_before_relaxing": "La, AsTe at 1.5 Å, AsTe at 2.9 Å", "on_the_relaxed_bare_face": "each element's outermost atom lies at a depth of 0.0 Å for La, 0.9 Å for Te and 1.1 Å for As", "hse06_gap_eV": 0.4, "r2scan_rvv10_gap_without_spin_orbit_coupling_eV": 0.27, "spin_orbit_coupling_included": true, "bare_ionisation_energy_eV": 2.57, "bare_electron_affinity_eV": 2.16}, "film": {"formula": "Sr2Si", "space_group": "Pnma", "lattice_lengths_A": [8.091, 5.12, 9.56], "face": "(001)", "cells_in_the_ending": 1, "outer_planes_before_relaxing": "Sr, SrSi at 0.8 Å, SrSi at 2.5 Å", "on_the_relaxed_bare_face": "each element's outermost atom lies at a depth of 0.0 Å for Sr and 0.8 Å for Si", "note": "The lattice lengths are the unstrained crystal's, and the bare levels the strained film's.", "hse06_gap_eV": 0.79, "r2scan_rvv10_gap_without_spin_orbit_coupling_eV": 0.59, "spin_orbit_coupling_included": true, "bare_ionisation_energy_eV": 2.81, "bare_electron_affinity_eV": 2.02}, "fit": "2 cells of Sr₂Si(001) on 2 of LaAsTe(100), with [100] along [010], in 86.7 Å² and 132 atoms; the film is strained by +3.4% and +1.2% in the plane and −1.5% along its normal", "values": {"valence_offset_eV": -0.12, "conduction_offset_eV": 0.27, "work_of_separation_J_per_m2": 1.12, "shortest_distance_across_A": 3.1, "interface_dipole_eV": 0.12, "alignment": "between types I and II, as the two valence edges are nearly level"}, "standard_errors": {}, "definitions": {"valence_offset_eV": "The film's valence edge less the substrate's.", "conduction_offset_eV": "The film's conduction edge less the substrate's.", "work_of_separation_J_per_m2": "The energy to part the interface into two relaxed slabs, with the film still strained.", "shortest_distance_across_A": "The shortest distance between an atom of the substrate and one of the film.", "interface_dipole_eV": "How far joining raises the film's levels against the substrate's, from where a common vacuum level puts them."}, "search": ["the learned potential PET-MAD, with D3's dispersion, relaxed 32 placings, and has a work of separation of 1.15 J/m² for this one", "LaAsTe ends, before relaxing and in one cell of its face, in La, AsTe at 1.5 Å, AsTe at 2.9 Å", "Sr₂Si ends, before relaxing and in one cell of its face, in Sr, SrSi at 0.8 Å, SrSi at 2.5 Å"], "other_endings": [], "bonding": "shortest distance across 3.10 Å (Si–La, the film's atom first); contacts within 1.17 times their covalent radii and 0.7 Å of both atoms' shortest: Si–La 2.3 per nm² at 3.10–3.16 Å, Sr–As 3.5 per nm² at 3.12–3.41 Å, Sr–Te 5.8 per nm² at 3.19–3.43 Å, Sr–La 3.5 per nm² at 3.51–3.82 Å", "structure": {"cell_A": [[8.367, 0.0, 0.0], [0.0, 10.36, 0.0], [0.0, 0.0, 60.48]], "symbols": "La Te As As Te La La Te As As Te La La Te As As Te La La Te As As Te La La Te As As Te La La Te As As Te La La Te As As Te La La Te As As Te La La Te As As Te La La Te As As Te La La Te As As Te La La Te As As Te La Sr Si Sr Sr Si Sr Sr Si Sr Sr Si Sr Sr Si Sr Sr Si Sr Sr Si Sr Sr Si Sr Sr Si Sr Sr Si Sr Sr Si Sr Sr Si Sr Sr Si Sr Sr Si Sr Sr Si Sr Sr Si Sr Sr Si Sr Sr Si Sr Sr Si Sr Sr Si Sr", "substrate_atoms": 72, "positions_from_the_learned_potential_A": [[1.04, 6.82, 6.71], [3.13, 8.96, 7.51], [3.13, 4.86, 7.81], [1.04, 5.61, 9.24], [1.05, 1.61, 9.22], [1.03, 8.92, 10.21], [3.14, 3.51, 10.62], [3.13, 6.81, 11.6], [3.12, 0.43, 11.71], [1.05, 9.96, 13.08], [1.05, 3.62, 13.11], [1.05, 6.79, 14.14], [3.14, 1.61, 14.57], [3.14, 8.8, 15.6], [3.14, 4.78, 15.63], [1.05, 5.58, 17.03], [1.05, 1.56, 17.06], [1.05, 8.75, 18.09], [3.14, 3.57, 18.51], [3.14, 6.74, 19.55], [3.14, 0.4, 19.58], [1.05, 9.96, 20.98], [1.05, 3.62, 21.01], [1.05, 6.79, 22.04], [3.14, 1.61, 22.46], [3.14, 8.8, 23.5], [3.14, 4.78, 23.53], [1.03, 5.59, 24.9], [1.11, 1.66, 24.95], [1.06, 8.73, 25.92], [3.09, 3.65, 26.48], [3.2, 6.76, 27.37], [3.23, 0.28, 28.1], [0.89, 9.99, 28.73], [0.68, 3.75, 28.85], [2.46, 1.93, 30.47], [5.22, 6.82, 6.71], [7.31, 8.96, 7.51], [7.31, 4.86, 7.81], [5.22, 5.61, 9.24], [5.24, 1.61, 9.22], [5.22, 8.92, 10.21], [7.33, 3.51, 10.62], [7.32, 6.81, 11.6], [7.3, 0.43, 11.71], [5.23, 9.96, 13.08], [5.23, 3.62, 13.11], [5.23, 6.79, 14.14], [7.32, 1.61, 14.57], [7.32, 8.8, 15.6], [7.32, 4.78, 15.63], [5.23, 5.58, 17.03], [5.23, 1.56, 17.06], [5.23, 8.75, 18.09], [7.32, 3.57, 18.51], [7.32, 6.74, 19.55], [7.32, 0.4, 19.58], [5.23, 9.96, 20.98], [5.23, 3.62, 21.01], [5.23, 6.79, 22.04], [7.32, 1.61, 22.46], [7.32, 8.8, 23.5], [7.32, 4.78, 23.53], [5.17, 5.6, 24.88], [5.17, 1.62, 24.98], [5.21, 8.84, 26.07], [7.23, 3.64, 26.33], [7.21, 6.8, 27.33], [7.45, 0.36, 27.17], [4.17, 9.81, 30.33], [5.02, 3.7, 29.39], [6.88, 1.07, 29.82], [6.72, 1.42, 53.77], [5.0, 9.19, 53.03], [1.84, 9.19, 53.2], [4.04, 1.42, 51.49], [0.8, 1.42, 51.46], [7.01, 9.18, 50.66], [2.78, 9.2, 49.2], [5.03, 1.45, 48.51], [8.32, 1.42, 48.3], [5.81, 9.22, 46.82], [0.74, 9.19, 46.62], [3.04, 1.45, 45.93], [7.22, 1.45, 44.49], [4.92, 9.19, 43.8], [1.63, 9.22, 43.59], [4.14, 1.42, 42.11], [0.85, 1.45, 41.9], [6.91, 9.18, 41.21], [2.72, 9.19, 39.78], [5.03, 1.45, 39.09], [8.32, 1.42, 38.88], [5.81, 9.22, 37.4], [0.74, 9.19, 37.2], [3.08, 1.24, 36.44], [7.43, 1.63, 35.37], [4.6, 9.03, 34.65], [1.46, 9.32, 33.58], [5.11, 1.03, 32.91], [0.17, 1.56, 32.47], [1.02, 7.0, 29.66], [6.72, 6.6, 53.77], [5.0, 4.01, 53.03], [1.84, 4.01, 53.2], [4.04, 6.6, 51.49], [0.8, 6.6, 51.46], [7.01, 4.0, 50.66], [2.78, 4.02, 49.2], [5.03, 6.63, 48.51], [8.32, 6.6, 48.3], [5.81, 4.04, 46.82], [0.74, 4.01, 46.62], [3.04, 6.63, 45.93], [7.22, 6.63, 44.49], [4.92, 4.01, 43.8], [1.63, 4.04, 43.59], [4.14, 6.6, 42.11], [0.85, 6.63, 41.9], [6.91, 4.0, 41.21], [2.72, 4.01, 39.78], [5.03, 6.63, 39.09], [8.32, 6.6, 38.88], [5.81, 4.04, 37.4], [0.74, 4.01, 37.2], [2.95, 6.77, 36.29], [7.15, 6.64, 34.99], [5.02, 3.99, 34.29], [1.85, 3.95, 34.11], [4.12, 6.9, 32.23], [0.96, 6.47, 32.71], [7.23, 4.32, 31.75]], "relaxed_positions_A": [[1.04, 6.82, 6.71], [3.13, 8.96, 7.51], [3.13, 4.86, 7.81], [1.04, 5.61, 9.24], [1.05, 1.61, 9.22], [1.03, 8.92, 10.21], [3.14, 3.51, 10.62], [3.13, 6.81, 11.6], [3.12, 0.43, 11.71], [1.05, 9.96, 13.08], [1.05, 3.62, 13.11], [1.05, 6.79, 14.14], [3.14, 1.61, 14.57], [3.14, 8.8, 15.6], [3.14, 4.78, 15.63], [1.05, 5.58, 17.03], [1.05, 1.56, 17.06], [1.05, 8.75, 18.09], [3.14, 3.57, 18.51], [3.14, 6.74, 19.55], [3.14, 0.4, 19.58], [1.05, 9.96, 20.98], [1.05, 3.62, 21.01], [1.05, 6.79, 22.04], [3.14, 1.61, 22.46], [3.14, 8.8, 23.5], [3.14, 4.78, 23.53], [1.04, 5.58, 24.95], [1.1, 1.63, 24.94], [1.06, 8.69, 25.92], [3.09, 3.62, 26.49], [3.19, 6.73, 27.34], [3.25, 0.26, 28.06], [0.91, 9.99, 28.73], [0.69, 3.78, 28.88], [2.42, 1.86, 30.46], [5.22, 6.82, 6.71], [7.31, 8.96, 7.51], [7.31, 4.86, 7.81], [5.22, 5.61, 9.24], [5.24, 1.61, 9.22], [5.22, 8.92, 10.21], [7.33, 3.51, 10.62], [7.32, 6.81, 11.6], [7.3, 0.43, 11.71], [5.23, 9.96, 13.08], [5.23, 3.62, 13.11], [5.23, 6.79, 14.14], [7.32, 1.61, 14.57], [7.32, 8.8, 15.6], [7.32, 4.78, 15.63], [5.23, 5.58, 17.03], [5.23, 1.56, 17.06], [5.23, 8.75, 18.09], [7.32, 3.57, 18.51], [7.32, 6.74, 19.55], [7.32, 0.4, 19.58], [5.23, 9.96, 20.98], [5.23, 3.62, 21.01], [5.23, 6.79, 22.04], [7.32, 1.61, 22.46], [7.32, 8.8, 23.5], [7.32, 4.78, 23.53], [5.19, 5.6, 24.94], [5.18, 1.59, 24.98], [5.23, 8.8, 26.05], [7.23, 3.62, 26.35], [7.22, 6.78, 27.35], [7.5, 0.34, 27.17], [4.16, 9.74, 30.28], [4.98, 3.69, 29.38], [6.85, 1.07, 29.81], [6.76, 1.41, 53.77], [5.04, 9.19, 53.03], [1.88, 9.18, 53.2], [4.07, 1.42, 51.49], [0.84, 1.41, 51.47], [7.05, 9.18, 50.66], [2.82, 9.19, 49.2], [5.07, 1.45, 48.51], [8.36, 1.41, 48.3], [5.85, 9.21, 46.82], [0.77, 9.18, 46.62], [3.08, 1.45, 45.93], [7.26, 1.44, 44.49], [4.96, 9.18, 43.8], [1.66, 9.21, 43.59], [4.18, 1.41, 42.11], [0.89, 1.44, 41.9], [6.94, 9.17, 41.22], [2.76, 9.18, 39.78], [5.07, 1.45, 39.09], [8.36, 1.41, 38.88], [5.85, 9.21, 37.4], [0.77, 9.18, 37.2], [3.13, 1.24, 36.47], [7.44, 1.62, 35.4], [4.59, 9.02, 34.65], [1.46, 9.34, 33.62], [5.15, 1.02, 32.88], [0.09, 1.55, 32.49], [1.06, 7.03, 29.68], [6.76, 6.59, 53.77], [5.04, 4.01, 53.03], [1.88, 4.0, 53.2], [4.07, 6.6, 51.49], [0.84, 6.59, 51.47], [7.05, 4.0, 50.66], [2.82, 4.01, 49.2], [5.07, 6.63, 48.51], [8.36, 6.59, 48.3], [5.85, 4.03, 46.82], [0.77, 4.0, 46.62], [3.08, 6.63, 45.93], [7.26, 6.62, 44.49], [4.96, 4.0, 43.8], [1.66, 4.03, 43.59], [4.18, 6.59, 42.11], [0.89, 6.62, 41.9], [6.94, 3.99, 41.22], [2.76, 4.0, 39.78], [5.07, 6.63, 39.09], [8.36, 6.59, 38.88], [5.85, 4.03, 37.4], [0.77, 4.0, 37.2], [2.95, 6.72, 36.26], [7.17, 6.66, 34.99], [5.07, 4.0, 34.3], [1.86, 3.87, 34.1], [4.15, 6.91, 32.19], [1.02, 6.46, 32.77], [7.23, 4.34, 31.73]], "largest_force_eV_per_A": 0.018}, "notes_on_the_results": {"warnings": ["Alone, the slab of LaAsTe has states deep in its gap, as a face that isn't fully reconstructed does. Its bare levels, the dipole and the work may therefore be far from a real surface's, and so may the line-up where the crystals hardly bond.", "The joined cell has next to no gap in r²SCAN, so the offsets depend on how the states there are filled.", "The joined cell has rearranged, moving an atom of As in LaAsTe by 1.8 Å and an atom of Sr in Sr₂Si by 3.9 Å, and another search could end elsewhere.", "The crystals have begun to react or mix, and the values include that. These atoms have lost at least half of their shortest bonds to their own crystal, and are bonded to the other: 1 As of LaAsTe (from As to Sr) and 1 Sr of Sr₂Si (from Si to As).", "The comparison with measurements had no search of the whole zone, and took every spin–orbit shift from r²SCAN, so it doesn't test how the edges of LaAsTe are found here."]}, "run_times": ["structure search with the learned potential PET-MAD and D3 (132 atoms): 343 s on 16 vCPUs (AMD EPYC).", "r²SCAN+rVV10 potentials and edges of a bulk crystal in our DFT code, 2 runs (12 atoms): 6 to 10 s each on 16 vCPUs (AMD EPYC, Intel Xeon).", "HSE06 band edges of a bulk crystal in our DFT code, 2 runs (12 atoms): 10 to 24 s each on 16 vCPUs (AMD EPYC).", "r²SCAN+rVV10 relaxation of a slab in our DFT code, 3 runs (60 to 132 atoms): 39 to 344 s each on 16 vCPUs (AMD EPYC).", "r²SCAN+rVV10 single point of a slab in our DFT code, 3 runs (60 to 132 atoms): 30 to 314 s each on 16 vCPUs (AMD EPYC, Intel Xeon).", "HSE06 band edges of LaAsTe, at listed points and over the zone, in our DFT code (12 atoms): 36 s on 16 vCPUs (AMD EPYC).", "HSE06 band edges of LaAsTe over the zone, without and with spin–orbit coupling, each started from r²SCAN, in our DFT code (12 atoms): 912 s on 16 vCPUs (Intel Xeon).", "HSE06 band edges of Sr₂Si, at listed points and over the zone, in our DFT code (12 atoms): 13 s on 16 vCPUs (Intel Xeon)."]}